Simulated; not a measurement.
{"series": "Grain boundaries in TaC (rock salt): symmetric tilt about [11-2]", "what_changes": "the tilt angle, which is 0° on (1-10)", "about": "These values are gathered from the members' own records, and the series may have further members that aren't given here. A pair of members is compared in the methods that have both. The methods disagree on it if two put it in opposite orders, each by more than any stated margin, and it's otherwise too close to tell if one is within that margin. Signs are counted likewise. A percentage is null where the mean size is within the margin. Agreement between methods doesn't show that they're right.", "quantities": [{"quantity": "the boundary's energy, in J/m²", "methods_and_checks": [{"for": ["23.1°, Σ75 (7-51)[11-2] symmetric tilt boundary", "63.0°, Σ11 (113)[1-10] symmetric tilt boundary", "85.1°, Σ59 (7-13)[11-2] symmetric tilt boundary", "101.5°, Σ5 (210)[001] symmetric tilt boundary", "122.9°, Σ35 (513)[11-2] symmetric tilt boundary", "143.8°, Σ83 (735)[11-2] symmetric tilt boundary"], "about": "DFT at 0 K in the DFT code, on the lowest form that a search with potentials found, but for any that was set aside. r²SCAN relaxed it, and PBEsol and RPBE are single points, scaled to their own bulk volumes. The boundary has the crystal's own composition. The parted faces keep the boundary's repeat, with no larger reconstruction, and may keep part of the boundary. A larger repeat or a further search may find a weaker cut. Our energies of conducting compounds' boundaries have no lab check, as we found no usable measurement."}, {"for": ["44.4°, Σ21 (4-21)[11-2] symmetric tilt boundary", "135.6°, Σ7 (321)[-111] symmetric tilt boundary", "180°, Σ3 (111)[1-10] symmetric tilt boundary"], "about": "DFT at 0 K in the DFT code, on the lowest form that a search with potentials found, but for any that was set aside. r²SCAN relaxed it, and PBEsol and RPBE are single points, scaled to their own bulk volumes. The boundary has the crystal's own composition. The parted faces keep the boundary's repeat, or a small multiple of it, with no larger reconstruction, and may keep part of the boundary. A larger repeat or a further search may find a weaker cut. Our energies of conducting compounds' boundaries have no lab check, as we found no usable measurement."}], "members": [{"member": "23.1°, Σ75 (7-51)[11-2] symmetric tilt boundary", "note": "Few or none of the search's random starts led straight to this form, so a lower one may well exist. The grains are distorted even in their middles (an atom's neighbours lie up to 0.13 Å from their places), so the two boundaries interact. ", "r²SCAN": 2.342, "PBEsol": 2.506, "RPBE": 2.149}, {"member": "44.4°, Σ21 (4-21)[11-2] symmetric tilt boundary", "r²SCAN": 2.604, "PBEsol": 2.723, "RPBE": 2.404}, {"member": "63.0°, Σ11 (113)[1-10] symmetric tilt boundary", "r²SCAN": 1.977, "PBEsol": 1.833, "RPBE": 1.752}, {"member": "85.1°, Σ59 (7-13)[11-2] symmetric tilt boundary", "r²SCAN": 2.352, "PBEsol": 2.463, "RPBE": 2.148}, {"member": "101.5°, Σ5 (210)[001] symmetric tilt boundary", "r²SCAN": 1.807, "PBEsol": 2.17, "RPBE": 1.629}, {"member": "122.9°, Σ35 (513)[11-2] symmetric tilt boundary", "r²SCAN": 2.34, "PBEsol": 2.353, "RPBE": 2.138}, {"member": "135.6°, Σ7 (321)[-111] symmetric tilt boundary", "r²SCAN": 2.461, "PBEsol": 2.64, "RPBE": 2.223}, {"member": "143.8°, Σ83 (735)[11-2] symmetric tilt boundary", "r²SCAN": 2.445, "PBEsol": 2.539, "RPBE": 2.252}, {"member": "180°, Σ3 (111)[1-10] symmetric tilt boundary", "note": "On average its cut runs about 3 Å to one side of the boundary's plane, so one face may keep most or all of the boundary.", "r²SCAN": 0.221, "PBEsol": 0.209, "RPBE": 0.218}], "agreement": {"margin": 0.02, "all methods": {"on_each_member's_sign": {"agree": 9, "disagree": 0}, "on_each_pair's_order": {"agree": 31, "disagree": 2, "too_close_to_tell": 3}}, "PBEsol against r²SCAN": {"on_each_member's_sign": {"agree": 9, "disagree": 0}, "on_each_pair's_order": {"agree": 31, "disagree": 1, "too_close_to_tell": 4}, "mean_difference": 0.0986, "mean_absolute_difference_as_percent_of_the_mean_size": 6.5, "mean_absolute_difference_in_changes_between_members_as_percent_of_their_mean_size": 23.5}, "RPBE against r²SCAN": {"on_each_member's_sign": {"agree": 9, "disagree": 0}, "on_each_pair's_order": {"agree": 32, "disagree": 0, "too_close_to_tell": 4}, "mean_difference": -0.182, "mean_absolute_difference_as_percent_of_the_mean_size": 8.8, "mean_absolute_difference_in_changes_between_members_as_percent_of_their_mean_size": 8.9}}}, {"quantity": "the work of separation, in J/m²", "methods_and_checks": [{"for": ["23.1°, Σ75 (7-51)[11-2] symmetric tilt boundary", "63.0°, Σ11 (113)[1-10] symmetric tilt boundary", "85.1°, Σ59 (7-13)[11-2] symmetric tilt boundary", "101.5°, Σ5 (210)[001] symmetric tilt boundary", "122.9°, Σ35 (513)[11-2] symmetric tilt boundary", "143.8°, Σ83 (735)[11-2] symmetric tilt boundary"], "about": "DFT at 0 K in the DFT code, on the lowest form that a search with potentials found, but for any that was set aside. r²SCAN relaxed it, and PBEsol and RPBE are single points, scaled to their own bulk volumes. The boundary has the crystal's own composition. The parted faces keep the boundary's repeat, with no larger reconstruction, and may keep part of the boundary. A larger repeat or a further search may find a weaker cut. Our energies of conducting compounds' boundaries have no lab check, as we found no usable measurement."}, {"for": ["44.4°, Σ21 (4-21)[11-2] symmetric tilt boundary", "135.6°, Σ7 (321)[-111] symmetric tilt boundary", "180°, Σ3 (111)[1-10] symmetric tilt boundary"], "about": "DFT at 0 K in the DFT code, on the lowest form that a search with potentials found, but for any that was set aside. r²SCAN relaxed it, and PBEsol and RPBE are single points, scaled to their own bulk volumes. The boundary has the crystal's own composition. The parted faces keep the boundary's repeat, or a small multiple of it, with no larger reconstruction, and may keep part of the boundary. A larger repeat or a further search may find a weaker cut. Our energies of conducting compounds' boundaries have no lab check, as we found no usable measurement."}], "members": [{"member": "23.1°, Σ75 (7-51)[11-2] symmetric tilt boundary", "note": "Few or none of the search's random starts led straight to this form, so a lower one may well exist. The grains are distorted even in their middles (an atom's neighbours lie up to 0.13 Å from their places), so the two boundaries interact. ", "r²SCAN": 3.38, "PBEsol": 3.71, "RPBE": 2.74}, {"member": "44.4°, Σ21 (4-21)[11-2] symmetric tilt boundary", "r²SCAN": 3.19, "PBEsol": 3.6, "RPBE": 2.59}, {"member": "63.0°, Σ11 (113)[1-10] symmetric tilt boundary", "r²SCAN": 4.02, "PBEsol": 4.71, "RPBE": 3.47}, {"member": "85.1°, Σ59 (7-13)[11-2] symmetric tilt boundary", "r²SCAN": 3.05, "PBEsol": 3.44, "RPBE": 2.48}, {"member": "101.5°, Σ5 (210)[001] symmetric tilt boundary", "r²SCAN": 3.26, "PBEsol": 3.35, "RPBE": 2.68}, {"member": "122.9°, Σ35 (513)[11-2] symmetric tilt boundary", "r²SCAN": 3.83, "PBEsol": 4.31, "RPBE": 3.21}, {"member": "135.6°, Σ7 (321)[-111] symmetric tilt boundary", "r²SCAN": 3.7, "PBEsol": 3.96, "RPBE": 3.08}, {"member": "143.8°, Σ83 (735)[11-2] symmetric tilt boundary", "r²SCAN": 3.86, "PBEsol": 4.12, "RPBE": 3.13}, {"member": "180°, Σ3 (111)[1-10] symmetric tilt boundary", "note": "On average its cut runs about 3 Å to one side of the boundary's plane, so one face may keep most or all of the boundary.", "r²SCAN": 6.26, "PBEsol": 6.81, "RPBE": 5.36}], "agreement": {"margin": 0.04, "all methods": {"on_each_member's_sign": {"agree": 9, "disagree": 0}, "on_each_pair's_order": {"agree": 33, "disagree": 2, "too_close_to_tell": 1}}, "PBEsol against r²SCAN": {"on_each_member's_sign": {"agree": 9, "disagree": 0}, "on_each_pair's_order": {"agree": 33, "disagree": 2, "too_close_to_tell": 1}, "mean_difference": 0.384, "mean_absolute_difference_as_percent_of_the_mean_size": 10.0, "mean_absolute_difference_in_changes_between_members_as_percent_of_their_mean_size": 22.3}, "RPBE against r²SCAN": {"on_each_member's_sign": {"agree": 9, "disagree": 0}, "on_each_pair's_order": {"agree": 35, "disagree": 0, "too_close_to_tell": 1}, "mean_difference": -0.646, "mean_absolute_difference_as_percent_of_the_mean_size": 16.8, "mean_absolute_difference_in_changes_between_members_as_percent_of_their_mean_size": 11.9}}}, {"quantity": "the excess volume, in Å³/Å²", "methods_and_checks": [{"for": ["23.1°, Σ75 (7-51)[11-2] symmetric tilt boundary", "63.0°, Σ11 (113)[1-10] symmetric tilt boundary", "85.1°, Σ59 (7-13)[11-2] symmetric tilt boundary", "101.5°, Σ5 (210)[001] symmetric tilt boundary", "122.9°, Σ35 (513)[11-2] symmetric tilt boundary", "143.8°, Σ83 (735)[11-2] symmetric tilt boundary"], "about": "DFT at 0 K in the DFT code, on the lowest form that a search with potentials found, but for any that was set aside. r²SCAN relaxed it, and PBEsol and RPBE are single points, scaled to their own bulk volumes. The boundary has the crystal's own composition. The parted faces keep the boundary's repeat, with no larger reconstruction, and may keep part of the boundary. A larger repeat or a further search may find a weaker cut. Our energies of conducting compounds' boundaries have no lab check, as we found no usable measurement."}, {"for": ["44.4°, Σ21 (4-21)[11-2] symmetric tilt boundary", "135.6°, Σ7 (321)[-111] symmetric tilt boundary", "180°, Σ3 (111)[1-10] symmetric tilt boundary"], "about": "DFT at 0 K in the DFT code, on the lowest form that a search with potentials found, but for any that was set aside. r²SCAN relaxed it, and PBEsol and RPBE are single points, scaled to their own bulk volumes. The boundary has the crystal's own composition. The parted faces keep the boundary's repeat, or a small multiple of it, with no larger reconstruction, and may keep part of the boundary. A larger repeat or a further search may find a weaker cut. Our energies of conducting compounds' boundaries have no lab check, as we found no usable measurement."}], "members": [{"member": "23.1°, Σ75 (7-51)[11-2] symmetric tilt boundary", "note": "Few or none of the search's random starts led straight to this form, so a lower one may well exist. The grains are distorted even in their middles (an atom's neighbours lie up to 0.13 Å from their places), so the two boundaries interact. ", "r²SCAN": 0.49}, {"member": "44.4°, Σ21 (4-21)[11-2] symmetric tilt boundary", "r²SCAN": 0.45}, {"member": "63.0°, Σ11 (113)[1-10] symmetric tilt boundary", "r²SCAN": 0.1}, {"member": "85.1°, Σ59 (7-13)[11-2] symmetric tilt boundary", "r²SCAN": 0.49}, {"member": "101.5°, Σ5 (210)[001] symmetric tilt boundary", "r²SCAN": 1.01}, {"member": "122.9°, Σ35 (513)[11-2] symmetric tilt boundary", "r²SCAN": 0.24}, {"member": "135.6°, Σ7 (321)[-111] symmetric tilt boundary", "r²SCAN": 0.64}, {"member": "143.8°, Σ83 (735)[11-2] symmetric tilt boundary", "r²SCAN": 0.34}, {"member": "180°, Σ3 (111)[1-10] symmetric tilt boundary", "note": "On average its cut runs about 3 Å to one side of the boundary's plane, so one face may keep most or all of the boundary.", "r²SCAN": 0.06}]}]}